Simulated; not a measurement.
{"formula": "TlV3S5", "space_group": "C2/m", "property": "magnetic ground state among collinear orders", "method": {"name": "r²SCAN", "program": "dft", "known_error": "On metals of V to Ni other than oxides and halides in our tests, it told rightly whether a magnet has a net moment or is an antiferromagnet in 82 of 96, made strong magnets' net moments 14% too large on average, and gave moments to 13 of 22 that have no magnetic order. Its competing phases and elements may have used any of our builds. Put on one zero, their energies agreed within 0.13 meV per atom in nine of ten, but about one magnetic run in fifty ended in another state."}, "notes": ["The moments are spins alone, and a site's is that within a sphere whose radius is about 0.4 of its atom's shortest bond.", "A label such as V1 counts that element's sites, in the structure's order.", "The values with spin–orbit coupling rest on a further run, with no atom moved and the spins started along c. All the others leave it out.", "The polarisation is averaged over about 0.1 eV.", "r²SCAN can give a metal moments that are too large, or that the real one lacks, and can choose the wrong order.", "r²SCAN's large moments on V made several metals' volumes over 5% too large in our tests."], "caution": "Some of these results are doubtful; see the notes after them.", "values": {"magnetic_order": "ferrimagnetic", "kind_of_order_is_decided_in_this_method": false, "net_moment_μB_per_formula_unit": 2.0, "magnetisation_T": 0.13, "site_moments_μB": {"V1": 1.88, "V2": 1.68, "V3": -1.6, "V4": 1.64, "S2": -0.08, "S3": 0.08, "S4": -0.04, "S5": -0.07}, "spin_polarisation_at_fermi_level_percent": 99, "whole_band_gap_of_the_insulating_spin_eV": 0.57, "with_spin_orbit": {"sizes_of_spin_moments_μB": {"V": {"from": 1.59, "to": 1.89}}, "net_spin_moment_μB_per_formula_unit": 2.0}, "without_it_on_the_same_k_points": {"sizes_of_spin_moments_μB": {"V": {"from": 1.6, "to": 1.89}}, "net_spin_moment_μB_per_formula_unit": 2.0}, "list_of_orders": [{"order": "the ground state's order (spins opposed in none of the V3–V3 pairs at 3.13 Å, all of the V3–V4 pairs at 3.14 Å, none of the V1–V4 pairs at 3.73 Å, all of the V1–V3 pairs at 4.49 Å, all of the V2–V3 pairs at 4.54 Å and all of the V3–V4 pairs at 4.71 Å)", "energy_meV_per_magnetic_atom": -3.8}, {"order": "parallel spins", "energy_meV_per_magnetic_atom": 0}, {"order": "spins opposed in none of the V3–V3 pairs at 3.13 Å, half of the V3–V4 pairs at 3.14 Å, half of the V1–V4 pairs at 3.73 Å, none of the V1–V3 pairs at 4.49 Å, all of the V2–V3 pairs at 4.54 Å and half of the V3–V4 pairs at 4.71 Å", "energy_meV_per_magnetic_atom": 6.5}, {"order": "spins opposed in all of the V3–V3 pairs at 3.13 Å, none of the V3–V4 pairs at 3.14 Å, none of the V1–V4 pairs at 3.73 Å, none of the V1–V3 pairs at 4.49 Å, none of the V2–V3 pairs at 4.54 Å and none of the V3–V4 pairs at 4.71 Å", "energy_meV_per_magnetic_atom": 24}]}, "structure": {"cell": {"a": 19.419, "b": 3.516, "c": 12.019, "beta": 122.69}, "sites": [["Tl", "4i", 0.2309, 0, 0.327], ["V", "2a", 0, 0, 0], ["V", "2c", 0, 0, 0.5], ["V", "4i", 0.3257, 0, 0.0967], ["V", "4i", 0.4887, 0, 0.7171], ["S", "4i", 0.0804, 0, 0.8928], ["S", "4i", 0.0935, 0, 0.4231], ["S", "4i", 0.2463, 0, 0.8706], ["S", "4i", 0.4171, 0, 0.3473], ["S", "4i", 0.4213, 0, 0.8385]], "relaxed_in": "r²SCAN", "starting_structure": "a guess, made by putting other elements into another crystal's structure, and relaxing or resizing it with learned potentials"}, "ground_state": {"method": "r²SCAN", "program": "dft", "energy_above_hull_meV_per_atom": 10}, "notes_on_the_results": {"notes": ["By their coarse meshes of k-points, the list's energies can be several meV off.", "The magnetic order is undecided, since the lowest states are too close to rank with confidence. One of them has opposed spins and no net moment, and the values are for another. Spins are opposed in all of the V3–V4 pairs at 3.05 Å and in none of the V3–V3 pairs at 3.12 Å.", "This is the lowest state found from 39 collinear starts. The list's distances and energies, per V, are from rougher runs with fewer k-points, on the structure relaxed from parallel spins. With the two compared states relaxed and with the full k-points, this state lies 7.8 meV per V below parallel spins. The list leaves out further states, from +7.4 up.", "It is a half-metal, with its gap in the minority spin.", "The ground state's bands, in r²SCAN, touch or overlap only slightly, and that functional can close a real gap."]}}